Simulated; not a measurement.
{"material": "I4₁/amd Sn(100) on P4₂/mnm GeO₂(110)", "family": "metals on semiconductors and insulators", "design": {"substrate": "GeO2", "film": "Sn", "fit": 1}, "method": "One abrupt interface between two stoichiometric slabs in vacuum, at 0 K, with the film strained to the substrate. Indices are on the axes of each space group's standard setting. Each crystal was relaxed beforehand in r²SCAN+rVV10 in VASP. The learned potential PET-MAD ranked its faces and endings, and with D3 chose the arrangement, and but for magnetic metals and some other magnets set the film's thinning and inner displacements and each slab's far face, which DFT holds as they are. r²SCAN+rVV10 in our DFT code (PAW, 480 eV, dipole correction) relaxed up to 6 Å on each side of the interface, and the same atoms of each slab alone, for up to three pairs of endings. The values are those of the pair with the highest work of separation less the cost of its two cuts, which is the potential's less what the bare slabs gain in DFT. Band edges are those of the unstrained bulk crystals in HSE06, plus any spin–orbit shift from r²SCAN in VASP, lined up by the atoms' potentials in each slab's middle, and followed to the interface along any field there.", "check_against_measurements": {"summary": "The barriers were compared with published measurements on 249 pairs, whatever face was measured and with a pair's two barriers related by its measured gap, and were 0.45 eV off for electrons and 0.53 for holes (root mean square), with the largest misses on wide gaps. Their differences between two substrates under one metal beat predicting none, though for electrons only narrowly without the gaps of over 5 eV, but those between two metals on one substrate didn't: they were 0.44 eV off against 0.38, though 70% of those measured at 0.2 eV or more had the right sign. The works were compared with those of 62 pairs, mostly from liquid drops on ceramics or glass and then raised by 28% (the median by which the solid metals' calculated surface energies exceed their liquids' measured surface tensions), and were 0.76 J/m² too high on average, most of all on nitrides, SiC and diamond, and their differences were worse than predicting none (1.04 against 0.54 J/m²). The dipole is unchecked. Where two metals' barriers were calculated to differ by 0.65 eV or more, the measured difference was typically a third of that, so a ranking of metals is the calculation's, and may not hold in real contacts. The 25 electron barriers that were calculated at 0.6 eV or less, with 1.5 eV or more for holes, were 0.5 eV too low on average. About a fifth of the library was added after this comparison: most of its magnets, ordered alloys and semimetals, every crystal of over 24 atoms, and those with Pr, Nd or a noble gas. Eleven electron barriers with those metals, seven of them Cr's, were then 0.77 eV off, or 0.43 without Cr on BN, which was 2.2 eV too low. Three more were stopped unfinished.", "properties": {"electron barrier": {"bar": "missed, with an error in a change of substrate of 0.63 eV, against a bar of 0.40 and 1.31 for predicting no change", "least_change_taken_as_resolved": "0.65 eV"}, "hole barrier": {"bar": "missed, with an error in a change of substrate of 0.80 eV, against a bar of 0.40 and 1.71 for predicting no change", "least_change_taken_as_resolved": "0.8 eV"}}, "failed": {"a barrier's change between two metals on one substrate": "an error of 0.44 eV, against a bar of 0.40 and 0.38 for predicting no change", "work of separation": "an error in a change of 1.04 J/m², against a bar of 0.45 and 0.54 for predicting no change"}}, "known_limit": "Against measurements of liquid metals on crystals with a gap, this method's works of separation did worse than predicting no change. They are those of ideal, clean faces, and can be many times the measured ones, above all on diamond, SiC and nitrides.", "warnings": ["Nothing tests how far the two crystals would react in time, or whether this interface could be grown. Other faces, endings or oxygen contents can give very different values."], "substrate": {"formula": "GeO2", "space_group": "P4_2/mnm", "lattice_lengths_A": [4.4, 4.4, 2.875], "face": "(110)", "cells_in_the_ending": 1, "outer_planes_before_relaxing": "O, Ge₂O₂ at 1.2 Å, O at 2.4 Å", "on_the_relaxed_bare_face": "each element's outermost atom lies at a depth of 0.0 Å for O and 1.1 Å for Ge", "hse06_gap_eV": 3.75, "r2scan_rvv10_gap_without_spin_orbit_coupling_eV": 2.51, "spin_orbit_coupling_included": true, "bare_ionisation_energy_eV": 9.32, "bare_electron_affinity_eV": 5.57}, "film": {"formula": "Sn", "space_group": "I4_1/amd", "lattice_lengths_A": [5.836, 5.836, 3.185], "face": "(100)", "cells_in_the_ending": 1, "outer_planes_before_relaxing": "Sn₂, Sn₂ at 2.9 Å", "note": "The lattice lengths are the unstrained crystal's, and the bare levels the strained film's.", "bare_work_function_eV": 4.09}, "fit": "2 cells of Sn(100) on 2 of GeO₂(110), with [010] along [001], in 35.8 Å² and 88 atoms; the film is strained by −1.5% and −2.3% in the plane and +1.3% along its normal", "values": {"electron_barrier_eV": 0.53, "hole_barrier_eV": 3.22, "work_of_separation_J_per_m2": 1.03, "shortest_distance_across_A": 2.15, "interface_dipole_eV": -2.01}, "standard_errors": {}, "definitions": {"electron_barrier_eV": "The substrate's conduction edge less the Fermi level.", "hole_barrier_eV": "The Fermi level less the substrate's valence edge.", "work_of_separation_J_per_m2": "The energy to part the interface into two relaxed slabs, with the film still strained.", "shortest_distance_across_A": "The shortest distance between an atom of the substrate and one of the film.", "interface_dipole_eV": "How far joining raises the film's levels against the substrate's, from where a common vacuum level puts them."}, "search": ["the learned potential PET-MAD, with D3's dispersion, relaxed 32 placings, and has a work of separation of 0.88 J/m² for this one", "GeO₂ ends, before relaxing and in one cell of its face, in O, Ge₂O₂ at 1.2 Å, O at 2.4 Å", "Sn ends, before relaxing and in one cell of its face, in Sn₂, Sn₂ at 2.9 Å"], "other_endings": [], "bonding": "shortest distance across 2.15 Å (Sn–O, the film's atom first); contacts within 1.17 times their covalent radii and 0.7 Å of both atoms' shortest: Sn–O 5.6 per nm² at 2.15–2.24 Å, Sn–Ge 2.8 per nm² at 2.76 Å", "structure": {"cell_A": [[5.751, 0.0, 0.0], [0.0, 6.222, 0.0], [0.0, 0.0, 43.2]], "symbols": "O Ge Ge O O O O Ge Ge O O O O Ge Ge O O O O Ge Ge O O O O Ge Ge O O O O Ge Ge O O O O Ge Ge O O O O Ge Ge O O O O Ge Ge O O O O Ge Ge O O O O Ge Ge O O O O Ge Ge O O O Sn Sn Sn Sn Sn Sn Sn Sn Sn Sn Sn Sn Sn Sn Sn Sn", "substrate_atoms": 72, "positions_from_the_learned_potential_A": [[5.75, 0.0, 7.03], [5.75, 3.11, 8.42], [1.44, 6.22, 8.11], [1.44, 1.96, 8.13], [1.44, 4.26, 8.12], [0.0, 6.22, 9.47], [5.75, 3.11, 10.22], [5.75, 6.22, 11.35], [1.44, 3.11, 11.46], [1.44, 5.0, 11.4], [1.44, 1.22, 11.4], [0.0, 3.11, 12.61], [0.0, 0.0, 13.3], [0.0, 3.11, 14.51], [1.44, 0.0, 14.51], [1.44, 1.9, 14.51], [1.44, 4.32, 14.51], [0.0, 0.0, 15.72], [0.0, 3.11, 16.41], [0.0, 0.0, 17.62], [1.44, 3.11, 17.62], [1.44, 5.01, 17.62], [1.44, 1.21, 17.62], [0.0, 3.11, 18.83], [0.0, 0.0, 19.52], [5.75, 3.11, 20.72], [1.41, 6.22, 20.71], [1.43, 1.9, 20.75], [1.44, 4.32, 20.75], [0.0, 6.22, 22.0], [0.0, 3.11, 22.66], [0.0, 0.0, 24.03], [1.45, 3.11, 23.87], [1.51, 5.03, 23.95], [1.5, 1.2, 23.95], [0.0, 3.12, 25.06], [2.87, 0.0, 7.03], [2.87, 3.11, 8.42], [4.31, 6.22, 8.11], [4.31, 1.96, 8.13], [4.31, 4.26, 8.12], [2.88, 6.22, 9.47], [2.87, 3.11, 10.22], [2.87, 6.22, 11.35], [4.31, 3.11, 11.46], [4.31, 5.0, 11.4], [4.31, 1.22, 11.4], [2.88, 3.11, 12.61], [2.88, 0.0, 13.3], [2.88, 3.11, 14.51], [4.31, 0.0, 14.51], [4.31, 1.9, 14.51], [4.31, 4.32, 14.51], [2.88, 0.0, 15.72], [2.88, 3.11, 16.41], [2.88, 0.0, 17.62], [4.31, 3.11, 17.62], [4.31, 5.01, 17.62], [4.31, 1.21, 17.62], [2.88, 3.11, 18.83], [2.88, 0.0, 19.52], [2.87, 3.11, 20.71], [4.34, 6.22, 20.71], [4.31, 1.9, 20.75], [4.31, 4.32, 20.75], [2.88, 0.0, 21.88], [2.88, 3.11, 22.64], [2.88, 0.0, 23.64], [4.3, 3.11, 23.87], [4.25, 5.03, 23.94], [4.25, 1.2, 23.95], [2.88, 3.11, 25.09], [5.75, 3.66, 36.15], [2.87, 1.65, 36.17], [2.88, 2.18, 33.2], [5.75, 3.08, 33.2], [5.75, 3.74, 30.29], [2.87, 1.54, 30.24], [2.87, 2.99, 27.21], [5.75, 3.02, 27.23], [5.75, 0.55, 36.15], [2.87, 4.76, 36.17], [2.88, 5.29, 33.2], [5.75, 6.19, 33.2], [5.75, 0.6, 30.17], [2.87, 4.59, 30.25], [2.87, 6.09, 27.66], [5.75, 6.17, 26.87]], "relaxed_positions_A": [[5.75, 0.0, 7.03], [5.75, 3.11, 8.42], [1.44, 6.22, 8.11], [1.44, 1.96, 8.13], [1.44, 4.26, 8.12], [0.0, 6.22, 9.47], [5.75, 3.11, 10.22], [5.75, 6.22, 11.35], [1.44, 3.11, 11.46], [1.44, 5.0, 11.4], [1.44, 1.22, 11.4], [0.0, 3.11, 12.61], [0.0, 0.0, 13.3], [0.0, 3.11, 14.51], [1.44, 0.0, 14.51], [1.44, 1.9, 14.51], [1.44, 4.32, 14.51], [0.0, 0.0, 15.72], [0.0, 3.11, 16.41], [0.0, 0.0, 17.62], [1.44, 3.11, 17.62], [1.44, 5.01, 17.62], [1.44, 1.21, 17.62], [0.0, 3.11, 18.83], [0.0, 0.0, 19.52], [5.75, 3.11, 20.75], [1.4, 6.22, 20.73], [1.44, 1.9, 20.74], [1.44, 4.32, 20.74], [-0.0, 6.22, 21.98], [-0.0, 3.12, 22.66], [0.0, 0.0, 24.2], [1.44, 3.12, 23.88], [1.5, 5.03, 23.95], [1.5, 1.2, 23.95], [-0.0, 3.13, 25.06], [2.87, 0.0, 7.03], [2.87, 3.11, 8.42], [4.31, 6.22, 8.11], [4.31, 1.96, 8.13], [4.31, 4.26, 8.12], [2.88, 6.22, 9.47], [2.87, 3.11, 10.22], [2.87, 6.22, 11.35], [4.31, 3.11, 11.46], [4.31, 5.0, 11.4], [4.31, 1.22, 11.4], [2.88, 3.11, 12.61], [2.88, 0.0, 13.3], [2.88, 3.11, 14.51], [4.31, 0.0, 14.51], [4.31, 1.9, 14.51], [4.31, 4.32, 14.51], [2.88, 0.0, 15.72], [2.88, 3.11, 16.41], [2.88, 0.0, 17.62], [4.31, 3.11, 17.62], [4.31, 5.01, 17.62], [4.31, 1.21, 17.62], [2.88, 3.11, 18.83], [2.88, 0.0, 19.52], [2.88, 3.11, 20.73], [4.35, 6.22, 20.73], [4.31, 1.9, 20.74], [4.31, 4.32, 20.74], [2.88, -0.0, 21.89], [2.87, 3.12, 22.65], [2.88, 0.0, 23.65], [4.3, 3.12, 23.88], [4.25, 5.03, 23.96], [4.25, 1.2, 23.95], [2.87, 3.11, 25.1], [5.75, 3.47, 36.24], [2.87, 1.46, 36.26], [2.88, 1.98, 33.3], [5.75, 2.88, 33.29], [5.75, 3.61, 30.31], [2.87, 1.37, 30.3], [2.87, 2.93, 27.24], [5.75, 3.11, 27.3], [5.75, 0.36, 36.24], [2.87, 4.57, 36.26], [2.88, 5.1, 33.3], [5.75, 5.99, 33.29], [5.75, 0.49, 30.23], [2.87, 4.43, 30.31], [2.87, 6.04, 27.67], [5.75, 6.23, 26.96]], "largest_force_eV_per_A": 0.068}, "run_times": ["structure search with the learned potential PET-MAD and D3 (88 atoms): 258 s on 16 vCPUs (AMD EPYC).", "r²SCAN+rVV10 potentials and edges of a bulk crystal in our DFT code (6 atoms): 4 s on 16 vCPUs (AMD EPYC).", "HSE06 band edges of a bulk crystal in our DFT code (6 atoms): 5 s on 16 vCPUs (AMD EPYC).", "r²SCAN+rVV10 relaxation of a slab in our DFT code, 3 runs (16 to 88 atoms): 113 to 822 s each on 16 vCPUs (Intel Xeon).", "r²SCAN+rVV10 single point of a slab in our DFT code, 3 runs (16 to 88 atoms): 35 to 331 s each on 16 vCPUs (Intel Xeon)."]}